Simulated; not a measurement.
{"formula": "AuGeP", "space_group": "R3m", "property": "effective masses", "method": {"name": "r²SCAN without spin–orbit coupling or phonons, as the bare bands' conductivity masses, averaged over each edge's carriers at 300 K", "program": "The DFT code and BoltzTraP2 26.3.1", "known_error": "In our tests against HSE06 with spin–orbit coupling, r²SCAN's mean masses were 8% off for the electrons of 12 semiconductors and 13% off for the holes of nine, which were mostly too light."}, "notes": ["A carrier's mass is the harmonic mean over directions.", "The distance to the next band is the least at one k-point, among the states within 0.1 eV of the edge.", "Spin–orbit coupling on its heavy atoms can change the masses markedly.", "Spin–orbit coupling splits a degenerate valence top, and can make the holes' density-of-states mass lighter.", "Coordinates of k are in the reciprocal axes of the conventional cell.", "The remaining notes are on the crystal's structure and ground state.", "With spin–orbit coupling a gap in r²SCAN is usually too narrow, so it needn't be nearer the real one than the gap without."], "caution": "The crystal's structure or ground state is in some doubt; see the notes after the results.", "values": {"electron_mass_mₑ": 0.18, "electron_masses_by_direction_mₑ": {"in the ab plane": 0.19, "along c": 0.17}, "electron_density_of_states_mass_mₑ": 0.6, "effective_density_of_conduction_states_at_300_K_per_cm3": 1.2e+19, "conduction_bottom_at": "near k = (0, 0.43, 0.35)", "distance_to_the_next_conduction_band_eV": 1.79, "hole_mass_mₑ": 0.34, "hole_masses_by_direction_mₑ": {"in the ab plane": 0.4, "along c": 0.26}, "hole_density_of_states_mass_mₑ": 0.96, "effective_density_of_valence_states_at_300_K_per_cm3": 2.3e+19, "valence_top_at": "Γ", "distance_to_the_next_valence_band_eV": 0.0}, "structure": {"cell": {"a": 3.599, "c": 17.493}, "sites": [["Au", "3a", 0, 0, 0], ["Ge", "3a", 0, 0, 0.1384], ["P", "3a", 0, 0, 0.8667]], "relaxed_in": "r²SCAN", "starting_structure": "a guess, made by putting other elements into another crystal's structure, and relaxing or resizing it with learned potentials"}, "ground_state": {"method": "r²SCAN", "program": "dft", "energy_above_hull_meV_per_atom": 52, "magnetic_order": "none"}, "notes_on_the_results": {"notes": ["Two bands meet at the valence top, to within 5 meV.", "The remaining notes are on the crystal's structure and ground state.", "The crystal lies 52 meV per atom above another structure of this formula, one from our own calculations in space group Cc.", "At its size, the gap in r²SCAN is typically 20 to 40% too narrow, by our tests, and can be under half the real one."]}, "run_times": {"this_property": ["r²SCAN single point with band energies, 6 runs (3 atoms, 196 k-points): from 5 s (bands at 98 k-points) to 13 s (bands at 320 k-points) on 4 vCPUs (AMD EPYC), summing to 53 s.", "BoltzTraP2, band interpolation and Boltzmann transport (3 atoms, 4 bands, 598 irreducible k-points): 8 s on 4 vCPUs (AMD EPYC).", "Together these used 4.1 vCPU-minutes."]}}